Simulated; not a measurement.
{"series": "The size of an interstitial Ir in crystals with a gap, at the charge 0", "what_changes": "the host", "about": "These values are gathered from the members' own records, and the series may have further members that aren't given here. A pair of members is compared in the methods that have both. The methods disagree on it if two put it in opposite orders, each by more than any stated margin, and it's otherwise too close to tell if one is within that margin. Signs are counted likewise. A percentage is null where the mean size is within the margin. Agreement between methods doesn't show that they're right.", "quantities": [{"quantity": "the relaxation volume, in Å³", "methods_and_checks": ["Plane-wave PAW DFT, from supercells' stresses, with each method on its own lattice. Against measurements, and as a share of their mean size, HSE06 missed the volumes of 12 dopants in Si, Ge, GaAs and diamond by 20% on average, the pressure shifts of 16 levels in Si, Ge, GaAs and InP by 19%, and the traceless dipoles of 6 defects in Si and diamond by 26%, with every clear sign right. Most of those levels' shifts are largely the band's own. No other host was checked, and so no oxide or nitride."], "members": [{"member": "4H-SiC", "HSE06": 20.9, "DD-r²SCAN": 21.2, "r²SCAN": 21.5}, {"member": "silicon", "HSE06": 11.7, "DD-r²SCAN": 11.9, "r²SCAN": 11.8}, {"member": "wurtzite GaN", "HSE06": 22.9, "DD-r²SCAN": 22.7, "r²SCAN": 23.3}, {"member": "zinc-blende GaAs", "HSE06": 18.1, "DD-r²SCAN": 18.6, "r²SCAN": 18.6}, {"member": "α-quartz", "note": "This volume may depend on the supercell."}, {"member": "β-Si3N4", "HSE06": 4.4, "DD-r²SCAN": 4.5, "r²SCAN": 4.8}]}]}